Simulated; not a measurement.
{"series": "Thermal ALD on Pt(111) with H2O2", "what_changes": "the metal's precursor", "about": "These values are gathered from the members' own records, and the series may have further members that aren't given here. A pair of members is compared in the methods that have both. The methods disagree on it if two put it in opposite orders, each by more than any stated margin, and it's otherwise too close to tell if one is within that margin. Signs are counted likewise. A percentage is null where the mean size is within the margin. Agreement between methods doesn't show that they're right.", "quantities": [{"quantity": "the lowest temperature at which the film grows, limited or not, in K", "methods_and_checks": ["Our own mean-field simulations of thermal ALD on one face of the film, every 25 °C from 50 to 650 °C, with rate constants from plane-wave DFT: rev-vdW-DF2's structures and vibrations, and each functional's single points. Doses are 10 Pa of the precursor for 2 s and 100 Pa of each co-reactant for 10 s. optB88-vdW is close kin to rev-vdW-DF2, and RPBE has no dispersion, which can give a molecule a false barrier to landing. The model has only the film's own surface and buries free carbon only where a quantity says so, so it can miss the decomposition that ends a real window. It assumes that by-products never return, so that an uphill cycle can run, that a dose of Si or B limits itself, and that just one layer of a compound film can react in a cycle, and mixes freely. It also assumes that H and a co-reactant's own species don't crowd the precursor's, though in DFT's layers they do. Many windows rest on that, so a note gives rev-vdW-DF2's value with shared crowding where it differs. Each cycle has its own list of steps, whose choice can change a carbon-bearing precursor's growth hundreds of times, and decide whether there is any. A full layer can jam, since a step's products need their whole size in it, which can give a false lack of growth. Growth can be very sensitive to those sizes: making one residue 7% smaller cut one cycle's a hundredfold, and giving fragments that differ only in H their own sizes, in place of one, moved some onsets by over 200 K, in several functionals alike. Growth counts as the film's where it's near its composition, the precursor doesn't go on depositing with its residues, and no one foreign solid stays favoured, with over one atom a nm² of its foreign elements on the face, through all the doses (in unlimited growth, the precursor's) of the last cycle, or of most of the last ones where they swing. One usually is after some dose, so a real film may be impure. Growth doesn't count as self-limited where a longer dose of the precursor, or of a co-reactant with Al or Zn, was found to raise the deposit steeply, to several layers. All four functionals put every checked deposition from a halide, a carbonyl or RuO4 too far uphill, by about half of its enthalpy's mean size, so a lack of growth, or etching, may be false even where they agree. This model missed our pass mark against published processes (70% of each outcome right, and temperatures within 50 K, better than guessing their median and 75% in order). So did an earlier version, whose cases guided its changes. It ran at its own doses, on flat faces, and is fitted to no case, but wasn't built blind to any. Growth counted, self-limited or not, at any temperature that the paper tried, unless one foreign solid stayed favoured. The figures are rev-vdW-DF2's. Its new cases are too few for a pass. Of 6 processes that grew the metal, it grew it in 3, but all of those are just old cases with one more dose. In 6 that grew an oxide or a nitride, it grew no metal, but nothing else either. For 7 precursors, its temperatures of decomposition were a mean 219 K from the published ones (42% of the absolute temperature; +162 K with its sign), or 120 K (23%; +40 K) if their carbon can become graphite, against 85 K for guessing their median. Many of the published ones are only upper bounds, and one is disputed. On the old cases, which are no test of the changes, it grew the metal in 19 of the 24 that did (RPBE in 4, and rev-vdW-DF2 in 2 if every adsorbate crowds every other), and wrongly in 3 of the 11 that didn't. It was off by 78 K (16%; +58 K) in 18 lowest reported temperatures of growth, against 47 K for guessing, and by 267 K (50%; +255 K) in 8 of decomposition, or 126 K (24%; +37 K) with graphite, against 86 K. Temperatures outside 50 to 650 °C count as those ends, and without graphite 9 of the 15 precursors didn't decompose below 650 °C. Most of the processes that grew the metal burn the ligands of Ru, Rh or Ir, and none confirms the model's growth from a chloride, or of a silicide or an aluminide. The model also missed our pass mark on published processes for Co, Cu, Ni, Pt, W and four nitrides, with no silicide or aluminide among them. They were listed beforehand, but the model was then changed after runs on closely related cycles, and a few weren't calculated. In rev-vdW-DF2 it grew the metal in 13 of 15 that did (7 if every adsorbate crowds every other, and 4 in RPBE), though two of those were only a Cu precursor's own decomposition. The count stayed at 13 until more of nitrogen's steps were added, which made it 14, but that came after these results had been seen, so the gain is no test. It grew the metal in just 2 of 12 more that had been set aside as poorer tests. It grew a conducting nitride in 2 of 10 that did, and only from 450 °C. Of 28 that gave an oxide, another nitride or nothing, it wrongly grew the conductor in 11 (4 with that crowding), and nothing in 14. With O₂ or O₃ as the only co-reactant, all 12 processes of Co, Cu, Ni and W really gave oxides, but it gave the metal in 7. It was off by a mean 122 K (23% of the absolute temperature; +89 K with its sign) in 11 lowest reported temperatures of growth, most of all on the nitrides, against 79 K for guessing their median. In 11 temperatures of decomposition, many only bounds and none on Cu or Ni, it was off by 264 K (51%; +264 K), or 135 K (26%; +84 K) with graphite, against 66 K. Those figures count as 650 °C the 2 that didn't grow below that, and the 7 that didn't decompose (1 with graphite)."], "members": [{"member": "Pt(CH2CHCH2)2", "note": "None up to 923 K in RPBE. With shared crowding, 573 K. The cycles already deposit from 323 K in rev-vdW-DF2 (solid C), 373 K in r²SCAN+rVV10 (solid C), 323 K in optB88-vdW (solid C) and 473 K in RPBE (solid C), and only the favouring of that solid keeps this from counting. How much of it would form wasn't calculated. At 300 °C rev-vdW-DF2 favours solid C after Pt(CH2CHCH2)2, by 1.39 eV an atom; and Pt3O4 after H2O2, by 0.27 eV an atom. The model keeps such atoms on top, for another dose to remove, so a real film may be less pure, or that solid. As the precursor lands, a ligand already lets go of much of its hold on the metal, so its binding includes that, and its first barriers aren't those of the whole molecule. Whether a search finds such a form is partly chance, and can make similar precursors' binding differ by over 2 eV. The precursor's carbon has no sink in the model's main runs, so any that stays shuts the face, and limits the growth by assumption. A lack of deposition by the precursor alone, or a window's upper end, is therefore no sign that it's stable. In the other limit, if its carbon can also become graphite with no barrier, which may be too easy, the precursor alone first goes on depositing at 50 °C in rev-vdW-DF2. Only bare C atoms and chains become graphite, so any other fragments can jam the face, and delay that by over 100 K. PtO2 leaves as fast as its vapour pressure in the model allows at 425 to 525 °C in rev-vdW-DF2; 625 to 650 °C in r²SCAN+rVV10; 450 to 600 °C in optB88-vdW. That rate is an upper bound, and the pressure can be several powers of ten off, so any etching, onset or end of growth there is unsure. Growth counts as self-limited at 275 to 325 °C in rev-vdW-DF2; 300 to 400 °C in r²SCAN+rVV10; 300 °C in optB88-vdW, though it's unlimited at a lower temperature. Only thresholds tell the two apart, so it may still rise in step with the dose. At 75 °C in rev-vdW-DF2 the cycles don't settle, but swing, and their mean is given. Such swings need the model's uniform layer, and may not be real. Up to 400 °C the film is etched as PtO2 in only some functionals (400 °C in RPBE), so that may be their error. At 400 °C that gas's vapour pressure is about 1e-7 Pa in rev-vdW-DF2, 1e-13 Pa in r²SCAN+rVV10, 1e-8 Pa in optB88-vdW and 1e4 Pa in RPBE. Near or below the simulated amounts of O*, DFT's layers rebuild the face or react, so their saturation is unsure, and a real face may go on reacting.", "rev-vdW-DF2": 548.0, "r²SCAN+rVV10": 573.0, "optB88-vdW": 573.0}, {"member": "Pt(CH3)2(CO)2", "note": "None up to 923 K in optB88-vdW and RPBE. With shared crowding, none. The cycles already deposit from 323 K in rev-vdW-DF2 (solid C), 373 K in r²SCAN+rVV10 (solid C), 323 K in optB88-vdW (solid C) and 373 K in RPBE (solid C), and only the favouring of that solid keeps this from counting. How much of it would form wasn't calculated. At 150 °C rev-vdW-DF2 favours solid C after Pt(CH3)2(CO)2, by 1.47 eV an atom; and PtO2 after H2O2, by 0.44 eV an atom. The model keeps such atoms on top, for another dose to remove, so a real film may be less pure, or that solid. The precursor's carbon has no sink in the model's main runs, so any that stays shuts the face, and limits the growth by assumption. A lack of deposition by the precursor alone, or a window's upper end, is therefore no sign that it's stable. In the other limit, if its carbon can also become graphite with no barrier, which may be too easy, the precursor alone first goes on depositing at 125 °C in rev-vdW-DF2. Only bare C atoms and chains become graphite, so any other fragments can jam the face, and delay that by over 100 K. PtO2 leaves as fast as its vapour pressure in the model allows at 425 to 525 °C in rev-vdW-DF2; 625 to 650 °C in r²SCAN+rVV10; 450 to 600 °C in optB88-vdW. That rate is an upper bound, and the pressure can be several powers of ten off, so any etching, onset or end of growth there is unsure. Only thresholds tell the two apart, so it may still rise in step with the dose.", "rev-vdW-DF2": 423.0, "r²SCAN+rVV10": 423.0}, {"member": "Pt(CH3)2(cod)", "note": "None up to 923 K in RPBE. With shared crowding, 523 K. The cycles already deposit from 448 K in rev-vdW-DF2 (solid C), 448 K in r²SCAN+rVV10 (solid C) and 448 K in optB88-vdW (solid C), and only the favouring of that solid keeps this from counting. How much of it would form wasn't calculated. At 325 °C rev-vdW-DF2 favours solid C after Pt(CH3)2(cod), by 1.04 eV an atom; and Pt3O4 after H2O2, by 0.24 eV an atom. The model keeps such atoms on top, for another dose to remove, so a real film may be less pure, or that solid. As the precursor lands, a ligand already lets go of much of its hold on the metal, so its binding includes that, and its first barriers aren't those of the whole molecule. Whether a search finds such a form is partly chance, and can make similar precursors' binding differ by over 2 eV. The precursor's carbon has no sink in the model's main runs, so any that stays shuts the face, and limits the growth by assumption. A lack of deposition by the precursor alone, or a window's upper end, is therefore no sign that it's stable. In the other limit, if its carbon can also become graphite with no barrier, which may be too easy, the precursor alone first goes on depositing at 450 °C in rev-vdW-DF2. Only bare C atoms and chains become graphite, so any other fragments can jam the face, and delay that by over 100 K. PtO2 leaves as fast as its vapour pressure in the model allows at 425 to 525 °C in rev-vdW-DF2; 625 to 650 °C in r²SCAN+rVV10; 450 to 600 °C in optB88-vdW. That rate is an upper bound, and the pressure can be several powers of ten off, so any etching, onset or end of growth there is unsure. At 125 °C in r²SCAN+rVV10 the cycles don't settle, but swing, and their mean is given. Such swings need the model's uniform layer, and may not be real. Up to 400 °C the film is etched as PtO2 in only some functionals (225 to 400 °C in RPBE), so that may be their error. At 225 °C that gas's vapour pressure is about 1e-15 Pa in rev-vdW-DF2, 1e-23 Pa in r²SCAN+rVV10, 1e-16 Pa in optB88-vdW and 1e0 Pa in RPBE. Near or below the simulated amounts of O*, DFT's layers rebuild the face or react, so their saturation is unsure, and a real face may go on reacting.", "rev-vdW-DF2": 498.0, "r²SCAN+rVV10": 498.0, "optB88-vdW": 523.0}, {"member": "Pt(CH3)3Cp", "note": "None up to 923 K in RPBE. With shared crowding, 523 K. The cycles already deposit from 373 K in rev-vdW-DF2 (solid C), 448 K in r²SCAN+rVV10 (solid C) and 398 K in optB88-vdW (solid C), and only the favouring of that solid keeps this from counting. How much of it would form wasn't calculated. At 275 °C rev-vdW-DF2 favours solid C after Pt(CH3)3Cp, by 0.96 eV an atom; and PtO2 after H2O2, by 0.31 eV an atom. The model keeps such atoms on top, for another dose to remove, so a real film may be less pure, or that solid. As the precursor lands, a ligand already lets go of much of its hold on the metal, so its binding includes that, and its first barriers aren't those of the whole molecule. Whether a search finds such a form is partly chance, and can make similar precursors' binding differ by over 2 eV. The precursor's carbon has no sink in the model's main runs, so any that stays shuts the face, and limits the growth by assumption. A lack of deposition by the precursor alone, or a window's upper end, is therefore no sign that it's stable. In the other limit, if its carbon can also become graphite with no barrier, which may be too easy, the precursor alone first goes on depositing at 425 °C in rev-vdW-DF2. Only bare C atoms and chains become graphite, so any other fragments can jam the face, and delay that by over 100 K. PtO2 leaves as fast as its vapour pressure in the model allows at 425 to 525 °C in rev-vdW-DF2; 625 to 650 °C in r²SCAN+rVV10; 450 to 600 °C in optB88-vdW. That rate is an upper bound, and the pressure can be several powers of ten off, so any etching, onset or end of growth there is unsure. Up to 400 °C the film is etched as PtO2 in only some functionals (225 to 400 °C in RPBE), so that may be their error. At 225 °C that gas's vapour pressure is about 1e-15 Pa in rev-vdW-DF2, 1e-23 Pa in r²SCAN+rVV10, 1e-16 Pa in optB88-vdW and 1e0 Pa in RPBE. Near or below the simulated amounts of O*, DFT's layers rebuild the face or react, so their saturation is unsure, and a real face may go on reacting.", "rev-vdW-DF2": 423.0, "r²SCAN+rVV10": 498.0, "optB88-vdW": 423.0}, {"member": "Pt(MeCp)(CH3)3", "note": "None up to 923 K in RPBE. With shared crowding, 548 K. The cycles already deposit from 373 K in rev-vdW-DF2 (solid C), 448 K in r²SCAN+rVV10 (solid C) and 373 K in optB88-vdW (solid C), and only the favouring of that solid keeps this from counting. How much of it would form wasn't calculated. At 300 °C rev-vdW-DF2 favours solid C after Pt(MeCp)(CH3)3, by 0.99 eV an atom; and Pt3O4 after H2O2, by 0.27 eV an atom. The model keeps such atoms on top, for another dose to remove, so a real film may be less pure, or that solid. The precursor's carbon has no sink in the model's main runs, so any that stays shuts the face, and limits the growth by assumption. A lack of deposition by the precursor alone, or a window's upper end, is therefore no sign that it's stable. In the other limit, if its carbon can also become graphite with no barrier, which may be too easy, the precursor alone first goes on depositing at 425 °C in rev-vdW-DF2. Only bare C atoms and chains become graphite, so any other fragments can jam the face, and delay that by over 100 K. PtO2 leaves as fast as its vapour pressure in the model allows at 425 to 525 °C in rev-vdW-DF2; 625 to 650 °C in r²SCAN+rVV10; 450 to 600 °C in optB88-vdW. That rate is an upper bound, and the pressure can be several powers of ten off, so any etching, onset or end of growth there is unsure. Up to 400 °C the film is etched as PtO2 in only some functionals (225 to 400 °C in RPBE), so that may be their error. At 225 °C that gas's vapour pressure is about 1e-15 Pa in rev-vdW-DF2, 1e-23 Pa in r²SCAN+rVV10, 1e-16 Pa in optB88-vdW and 1e0 Pa in RPBE. Near or below the simulated amounts of O*, DFT's layers rebuild the face or react, so their saturation is unsure, and a real face may go on reacting.", "rev-vdW-DF2": 448.0, "r²SCAN+rVV10": 498.0, "optB88-vdW": 448.0}, {"member": "Pt(PF3)4", "note": "None up to 923 K in RPBE. Perhaps lower in rev-vdW-DF2, r²SCAN+rVV10 and optB88-vdW. With shared crowding, 498 K. At 75 °C rev-vdW-DF2 favours solid PtO2 after H2O2, by 0.40 eV an atom. The model keeps such atoms on top, for another dose to remove, so a real film may be less pure, or that solid. PtO2 leaves as fast as its vapour pressure in the model allows at 425 to 525 °C in rev-vdW-DF2; 625 to 650 °C in r²SCAN+rVV10; 450 to 600 °C in optB88-vdW. That rate is an upper bound, and the pressure can be several powers of ten off, so any etching, onset or end of growth there is unsure. Up to 400 °C the film is etched as PtO2 in only some functionals (225 to 400 °C in RPBE), so that may be their error. At 225 °C that gas's vapour pressure is about 1e-15 Pa in rev-vdW-DF2, 1e-23 Pa in r²SCAN+rVV10, 1e-16 Pa in optB88-vdW and 1e0 Pa in RPBE.", "rev-vdW-DF2": 323.0, "r²SCAN+rVV10": 323.0, "optB88-vdW": 323.0}, {"member": "Pt(acac)2", "note": "None up to 923 K in RPBE. With shared crowding, 573 K. The cycles already deposit from 373 K in rev-vdW-DF2 (solid C), 373 K in r²SCAN+rVV10 (solid C) and 373 K in optB88-vdW (solid C), and only the favouring of that solid keeps this from counting. How much of it would form wasn't calculated. At 300 °C rev-vdW-DF2 favours solid C after Pt(acac)2, by 1.09 eV an atom; and Pt3O4 after H2O2, by 0.27 eV an atom. The model keeps such atoms on top, for another dose to remove, so a real film may be less pure, or that solid. The precursor's carbon has no sink in the model's main runs, so any that stays shuts the face, and limits the growth by assumption. A lack of deposition by the precursor alone, or a window's upper end, is therefore no sign that it's stable. Only bare C atoms and chains become graphite, so any other fragments can jam the face, and delay that by over 100 K. PtO2 leaves as fast as its vapour pressure in the model allows at 425 to 525 °C in rev-vdW-DF2; 625 to 650 °C in r²SCAN+rVV10; 450 to 600 °C in optB88-vdW. That rate is an upper bound, and the pressure can be several powers of ten off, so any etching, onset or end of growth there is unsure. At 100 °C in r²SCAN+rVV10 the cycles don't settle, but swing, and their mean is given. Such swings need the model's uniform layer, and may not be real. Up to 400 °C the film is etched as PtO2 in only some functionals (225 to 400 °C in RPBE), so that may be their error. At 225 °C that gas's vapour pressure is about 1e-15 Pa in rev-vdW-DF2, 1e-23 Pa in r²SCAN+rVV10, 1e-16 Pa in optB88-vdW and 1e0 Pa in RPBE. Near or below the simulated amounts of O*, DFT's layers rebuild the face or react, so their saturation is unsure, and a real face may go on reacting.", "rev-vdW-DF2": 473.0, "r²SCAN+rVV10": 423.0, "optB88-vdW": 523.0}], "agreement": {"margin": 25.0, "all methods": {"on_each_member's_sign": {"agree": 7, "disagree": 0}, "on_each_pair's_order": {"agree": 12, "disagree": 2, "too_close_to_tell": 7}}, "r²SCAN+rVV10 against rev-vdW-DF2": {"on_each_member's_sign": {"agree": 7, "disagree": 0}, "on_each_pair's_order": {"agree": 12, "disagree": 1, "too_close_to_tell": 8}, "mean_difference": 14.3, "mean_absolute_difference_as_percent_of_the_mean_size": 6.4, "mean_absolute_difference_in_changes_between_members_as_percent_of_their_mean_size": 57.1}, "optB88-vdW against rev-vdW-DF2": {"on_each_member's_sign": {"agree": 6, "disagree": 0}, "on_each_pair's_order": {"agree": 12, "disagree": 0, "too_close_to_tell": 3}, "mean_difference": 16.7, "mean_absolute_difference_as_percent_of_the_mean_size": 3.7, "mean_absolute_difference_in_changes_between_members_as_percent_of_their_mean_size": 25.5}}}, {"quantity": "the lowest temperature at which the precursor by itself goes on depositing its metal, or a carbide, nitride, oxide or phosphide of it, in K", "methods_and_checks": ["Our own mean-field simulations of thermal ALD on one face of the film, every 25 °C from 50 to 650 °C, with rate constants from plane-wave DFT: rev-vdW-DF2's structures and vibrations, and each functional's single points. Doses are 10 Pa of the precursor for 2 s and 100 Pa of each co-reactant for 10 s. optB88-vdW is close kin to rev-vdW-DF2, and RPBE has no dispersion, which can give a molecule a false barrier to landing. The model has only the film's own surface and buries free carbon only where a quantity says so, so it can miss the decomposition that ends a real window. It assumes that by-products never return, so that an uphill cycle can run, that a dose of Si or B limits itself, and that just one layer of a compound film can react in a cycle, and mixes freely. It also assumes that H and a co-reactant's own species don't crowd the precursor's, though in DFT's layers they do. Many windows rest on that, so a note gives rev-vdW-DF2's value with shared crowding where it differs. Each cycle has its own list of steps, whose choice can change a carbon-bearing precursor's growth hundreds of times, and decide whether there is any. A full layer can jam, since a step's products need their whole size in it, which can give a false lack of growth. Growth can be very sensitive to those sizes: making one residue 7% smaller cut one cycle's a hundredfold, and giving fragments that differ only in H their own sizes, in place of one, moved some onsets by over 200 K, in several functionals alike. Growth counts as the film's where it's near its composition, the precursor doesn't go on depositing with its residues, and no one foreign solid stays favoured, with over one atom a nm² of its foreign elements on the face, through all the doses (in unlimited growth, the precursor's) of the last cycle, or of most of the last ones where they swing. One usually is after some dose, so a real film may be impure. Growth doesn't count as self-limited where a longer dose of the precursor, or of a co-reactant with Al or Zn, was found to raise the deposit steeply, to several layers. All four functionals put every checked deposition from a halide, a carbonyl or RuO4 too far uphill, by about half of its enthalpy's mean size, so a lack of growth, or etching, may be false even where they agree. This model missed our pass mark against published processes (70% of each outcome right, and temperatures within 50 K, better than guessing their median and 75% in order). So did an earlier version, whose cases guided its changes. It ran at its own doses, on flat faces, and is fitted to no case, but wasn't built blind to any. Growth counted, self-limited or not, at any temperature that the paper tried, unless one foreign solid stayed favoured. The figures are rev-vdW-DF2's. Its new cases are too few for a pass. Of 6 processes that grew the metal, it grew it in 3, but all of those are just old cases with one more dose. In 6 that grew an oxide or a nitride, it grew no metal, but nothing else either. For 7 precursors, its temperatures of decomposition were a mean 219 K from the published ones (42% of the absolute temperature; +162 K with its sign), or 120 K (23%; +40 K) if their carbon can become graphite, against 85 K for guessing their median. Many of the published ones are only upper bounds, and one is disputed. On the old cases, which are no test of the changes, it grew the metal in 19 of the 24 that did (RPBE in 4, and rev-vdW-DF2 in 2 if every adsorbate crowds every other), and wrongly in 3 of the 11 that didn't. It was off by 78 K (16%; +58 K) in 18 lowest reported temperatures of growth, against 47 K for guessing, and by 267 K (50%; +255 K) in 8 of decomposition, or 126 K (24%; +37 K) with graphite, against 86 K. Temperatures outside 50 to 650 °C count as those ends, and without graphite 9 of the 15 precursors didn't decompose below 650 °C. Most of the processes that grew the metal burn the ligands of Ru, Rh or Ir, and none confirms the model's growth from a chloride, or of a silicide or an aluminide. The model also missed our pass mark on published processes for Co, Cu, Ni, Pt, W and four nitrides, with no silicide or aluminide among them. They were listed beforehand, but the model was then changed after runs on closely related cycles, and a few weren't calculated. In rev-vdW-DF2 it grew the metal in 13 of 15 that did (7 if every adsorbate crowds every other, and 4 in RPBE), though two of those were only a Cu precursor's own decomposition. The count stayed at 13 until more of nitrogen's steps were added, which made it 14, but that came after these results had been seen, so the gain is no test. It grew the metal in just 2 of 12 more that had been set aside as poorer tests. It grew a conducting nitride in 2 of 10 that did, and only from 450 °C. Of 28 that gave an oxide, another nitride or nothing, it wrongly grew the conductor in 11 (4 with that crowding), and nothing in 14. With O₂ or O₃ as the only co-reactant, all 12 processes of Co, Cu, Ni and W really gave oxides, but it gave the metal in 7. It was off by a mean 122 K (23% of the absolute temperature; +89 K with its sign) in 11 lowest reported temperatures of growth, most of all on the nitrides, against 79 K for guessing their median. In 11 temperatures of decomposition, many only bounds and none on Cu or Ni, it was off by 264 K (51%; +264 K), or 135 K (26%; +84 K) with graphite, against 66 K. Those figures count as 650 °C the 2 that didn't grow below that, and the 7 that didn't decompose (1 with graphite)."], "members": [{"member": "Pt(CH2CHCH2)2", "note": "Perhaps lower in rev-vdW-DF2, r²SCAN+rVV10 and optB88-vdW. As the precursor lands, a ligand already lets go of much of its hold on the metal, so its binding includes that, and its first barriers aren't those of the whole molecule. Whether a search finds such a form is partly chance, and can make similar precursors' binding differ by over 2 eV. The precursor's carbon has no sink in the model's main runs, so any that stays shuts the face, and limits the growth by assumption. A lack of deposition by the precursor alone, or a window's upper end, is therefore no sign that it's stable. In the other limit, if its carbon can also become graphite with no barrier, which may be too easy, the precursor alone first goes on depositing at 50 °C in rev-vdW-DF2. Only bare C atoms and chains become graphite, so any other fragments can jam the face, and delay that by over 100 K.", "rev-vdW-DF2": 323.0, "r²SCAN+rVV10": 323.0, "optB88-vdW": 323.0, "RPBE": 473.0}, {"member": "Pt(CH3)2(CO)2", "note": "With shared crowding, 473 K. The precursor's carbon has no sink in the model's main runs, so any that stays shuts the face, and limits the growth by assumption. A lack of deposition by the precursor alone, or a window's upper end, is therefore no sign that it's stable. In the other limit, if its carbon can also become graphite with no barrier, which may be too easy, the precursor alone first goes on depositing at 125 °C in rev-vdW-DF2. Only bare C atoms and chains become graphite, so any other fragments can jam the face, and delay that by over 100 K.", "rev-vdW-DF2": 398.0, "r²SCAN+rVV10": 398.0, "optB88-vdW": 398.0, "RPBE": 398.0}, {"member": "Pt(CH3)2(cod)", "note": "No temperature can be given in rev-vdW-DF2, r²SCAN+rVV10, optB88-vdW and RPBE. As the precursor lands, a ligand already lets go of much of its hold on the metal, so its binding includes that, and its first barriers aren't those of the whole molecule. Whether a search finds such a form is partly chance, and can make similar precursors' binding differ by over 2 eV. The precursor's carbon has no sink in the model's main runs, so any that stays shuts the face, and limits the growth by assumption. A lack of deposition by the precursor alone, or a window's upper end, is therefore no sign that it's stable. In the other limit, if its carbon can also become graphite with no barrier, which may be too easy, the precursor alone first goes on depositing at 450 °C in rev-vdW-DF2. Only bare C atoms and chains become graphite, so any other fragments can jam the face, and delay that by over 100 K."}, {"member": "Pt(CH3)3Cp", "note": "No temperature can be given in rev-vdW-DF2, r²SCAN+rVV10 and RPBE. As the precursor lands, a ligand already lets go of much of its hold on the metal, so its binding includes that, and its first barriers aren't those of the whole molecule. Whether a search finds such a form is partly chance, and can make similar precursors' binding differ by over 2 eV. The precursor's carbon has no sink in the model's main runs, so any that stays shuts the face, and limits the growth by assumption. A lack of deposition by the precursor alone, or a window's upper end, is therefore no sign that it's stable. In the other limit, if its carbon can also become graphite with no barrier, which may be too easy, the precursor alone first goes on depositing at 425 °C in rev-vdW-DF2. Only bare C atoms and chains become graphite, so any other fragments can jam the face, and delay that by over 100 K.", "optB88-vdW": 923.0}, {"member": "Pt(MeCp)(CH3)3", "note": "No temperature can be given in rev-vdW-DF2, r²SCAN+rVV10 and RPBE. The precursor's carbon has no sink in the model's main runs, so any that stays shuts the face, and limits the growth by assumption. A lack of deposition by the precursor alone, or a window's upper end, is therefore no sign that it's stable. In the other limit, if its carbon can also become graphite with no barrier, which may be too easy, the precursor alone first goes on depositing at 425 °C in rev-vdW-DF2. Only bare C atoms and chains become graphite, so any other fragments can jam the face, and delay that by over 100 K.", "optB88-vdW": 923.0}, {"member": "Pt(PF3)4", "note": "None up to 923 K in RPBE. Perhaps lower in rev-vdW-DF2, r²SCAN+rVV10 and optB88-vdW.", "rev-vdW-DF2": 323.0, "r²SCAN+rVV10": 323.0, "optB88-vdW": 323.0}, {"member": "Pt(acac)2", "note": "No temperature can be given in rev-vdW-DF2 and RPBE. The precursor's carbon has no sink in the model's main runs, so any that stays shuts the face, and limits the growth by assumption. A lack of deposition by the precursor alone, or a window's upper end, is therefore no sign that it's stable. Only bare C atoms and chains become graphite, so any other fragments can jam the face, and delay that by over 100 K. Near or below the simulated amounts of O*, DFT's layers rebuild the face or react, so their saturation is unsure, and a real face may go on reacting.", "r²SCAN+rVV10": 673.0, "optB88-vdW": 598.0}], "agreement": {"margin": 25.0, "all methods but RPBE": {"on_each_member's_sign": {"agree": 4, "disagree": 0}, "on_each_pair's_order": {"agree": 5, "disagree": 0, "too_close_to_tell": 1}}, "all methods": {"on_each_member's_sign": {"agree": 4, "disagree": 0}, "on_each_pair's_order": {"agree": 4, "disagree": 1, "too_close_to_tell": 1}}, "r²SCAN+rVV10 against optB88-vdW": {"on_each_member's_sign": {"agree": 4, "disagree": 0}, "on_each_pair's_order": {"agree": 5, "disagree": 0, "too_close_to_tell": 1}, "mean_difference": 18.8, "mean_absolute_difference_as_percent_of_the_mean_size": 4.6, "mean_absolute_difference_in_changes_between_members_as_percent_of_their_mean_size": 25.0}, "rev-vdW-DF2 against optB88-vdW": {"on_each_member's_sign": {"agree": 3, "disagree": 0}, "on_each_pair's_order": {"agree": 2, "disagree": 0, "too_close_to_tell": 1}, "mean_difference": 0.0, "mean_absolute_difference_as_percent_of_the_mean_size": 0.0, "mean_absolute_difference_in_changes_between_members_as_percent_of_their_mean_size": 0.0}, "RPBE against optB88-vdW": {"on_each_member's_sign": {"agree": 2, "disagree": 0}, "on_each_pair's_order": {"agree": 0, "disagree": 1}, "mean_absolute_difference_as_percent_of_the_mean_size": 20.8, "mean_absolute_difference_in_changes_between_members_as_percent_of_their_mean_size": 200.0}}}, {"quantity": "the lowest temperature at which one dose of the precursor by itself leaves a C atom a nm² in broken ligands, in K", "methods_and_checks": ["Our own mean-field simulations of thermal ALD on one face of the film, every 25 °C from 50 to 650 °C, with rate constants from plane-wave DFT: rev-vdW-DF2's structures and vibrations, and each functional's single points. Doses are 10 Pa of the precursor for 2 s and 100 Pa of each co-reactant for 10 s. optB88-vdW is close kin to rev-vdW-DF2, and RPBE has no dispersion, which can give a molecule a false barrier to landing. The model has only the film's own surface and buries free carbon only where a quantity says so, so it can miss the decomposition that ends a real window. It assumes that by-products never return, so that an uphill cycle can run, that a dose of Si or B limits itself, and that just one layer of a compound film can react in a cycle, and mixes freely. It also assumes that H and a co-reactant's own species don't crowd the precursor's, though in DFT's layers they do. Many windows rest on that, so a note gives rev-vdW-DF2's value with shared crowding where it differs. Each cycle has its own list of steps, whose choice can change a carbon-bearing precursor's growth hundreds of times, and decide whether there is any. A full layer can jam, since a step's products need their whole size in it, which can give a false lack of growth. Growth can be very sensitive to those sizes: making one residue 7% smaller cut one cycle's a hundredfold, and giving fragments that differ only in H their own sizes, in place of one, moved some onsets by over 200 K, in several functionals alike. Growth counts as the film's where it's near its composition, the precursor doesn't go on depositing with its residues, and no one foreign solid stays favoured, with over one atom a nm² of its foreign elements on the face, through all the doses (in unlimited growth, the precursor's) of the last cycle, or of most of the last ones where they swing. One usually is after some dose, so a real film may be impure. Growth doesn't count as self-limited where a longer dose of the precursor, or of a co-reactant with Al or Zn, was found to raise the deposit steeply, to several layers. All four functionals put every checked deposition from a halide, a carbonyl or RuO4 too far uphill, by about half of its enthalpy's mean size, so a lack of growth, or etching, may be false even where they agree. This model missed our pass mark against published processes (70% of each outcome right, and temperatures within 50 K, better than guessing their median and 75% in order). So did an earlier version, whose cases guided its changes. It ran at its own doses, on flat faces, and is fitted to no case, but wasn't built blind to any. Growth counted, self-limited or not, at any temperature that the paper tried, unless one foreign solid stayed favoured. The figures are rev-vdW-DF2's. Its new cases are too few for a pass. Of 6 processes that grew the metal, it grew it in 3, but all of those are just old cases with one more dose. In 6 that grew an oxide or a nitride, it grew no metal, but nothing else either. For 7 precursors, its temperatures of decomposition were a mean 219 K from the published ones (42% of the absolute temperature; +162 K with its sign), or 120 K (23%; +40 K) if their carbon can become graphite, against 85 K for guessing their median. Many of the published ones are only upper bounds, and one is disputed. On the old cases, which are no test of the changes, it grew the metal in 19 of the 24 that did (RPBE in 4, and rev-vdW-DF2 in 2 if every adsorbate crowds every other), and wrongly in 3 of the 11 that didn't. It was off by 78 K (16%; +58 K) in 18 lowest reported temperatures of growth, against 47 K for guessing, and by 267 K (50%; +255 K) in 8 of decomposition, or 126 K (24%; +37 K) with graphite, against 86 K. Temperatures outside 50 to 650 °C count as those ends, and without graphite 9 of the 15 precursors didn't decompose below 650 °C. Most of the processes that grew the metal burn the ligands of Ru, Rh or Ir, and none confirms the model's growth from a chloride, or of a silicide or an aluminide. The model also missed our pass mark on published processes for Co, Cu, Ni, Pt, W and four nitrides, with no silicide or aluminide among them. They were listed beforehand, but the model was then changed after runs on closely related cycles, and a few weren't calculated. In rev-vdW-DF2 it grew the metal in 13 of 15 that did (7 if every adsorbate crowds every other, and 4 in RPBE), though two of those were only a Cu precursor's own decomposition. The count stayed at 13 until more of nitrogen's steps were added, which made it 14, but that came after these results had been seen, so the gain is no test. It grew the metal in just 2 of 12 more that had been set aside as poorer tests. It grew a conducting nitride in 2 of 10 that did, and only from 450 °C. Of 28 that gave an oxide, another nitride or nothing, it wrongly grew the conductor in 11 (4 with that crowding), and nothing in 14. With O₂ or O₃ as the only co-reactant, all 12 processes of Co, Cu, Ni and W really gave oxides, but it gave the metal in 7. It was off by a mean 122 K (23% of the absolute temperature; +89 K with its sign) in 11 lowest reported temperatures of growth, most of all on the nitrides, against 79 K for guessing their median. In 11 temperatures of decomposition, many only bounds and none on Cu or Ni, it was off by 264 K (51%; +264 K), or 135 K (26%; +84 K) with graphite, against 66 K. Those figures count as 650 °C the 2 that didn't grow below that, and the 7 that didn't decompose (1 with graphite)."], "members": [{"member": "Pt(CH2CHCH2)2", "note": "Perhaps lower in rev-vdW-DF2, r²SCAN+rVV10 and optB88-vdW. As the precursor lands, a ligand already lets go of much of its hold on the metal, so its binding includes that, and its first barriers aren't those of the whole molecule. Whether a search finds such a form is partly chance, and can make similar precursors' binding differ by over 2 eV. The precursor's carbon has no sink in the model's main runs, so any that stays shuts the face, and limits the growth by assumption. A lack of deposition by the precursor alone, or a window's upper end, is therefore no sign that it's stable. In the other limit, if its carbon can also become graphite with no barrier, which may be too easy, the precursor alone first goes on depositing at 50 °C in rev-vdW-DF2. Only bare C atoms and chains become graphite, so any other fragments can jam the face, and delay that by over 100 K.", "rev-vdW-DF2": 323.0, "r²SCAN+rVV10": 323.0, "optB88-vdW": 323.0, "RPBE": 348.0}, {"member": "Pt(CH3)2(CO)2", "note": "Perhaps lower in rev-vdW-DF2, r²SCAN+rVV10, optB88-vdW and RPBE. The precursor's carbon has no sink in the model's main runs, so any that stays shuts the face, and limits the growth by assumption. A lack of deposition by the precursor alone, or a window's upper end, is therefore no sign that it's stable. In the other limit, if its carbon can also become graphite with no barrier, which may be too easy, the precursor alone first goes on depositing at 125 °C in rev-vdW-DF2. Only bare C atoms and chains become graphite, so any other fragments can jam the face, and delay that by over 100 K.", "rev-vdW-DF2": 323.0, "r²SCAN+rVV10": 323.0, "optB88-vdW": 323.0, "RPBE": 323.0}, {"member": "Pt(CH3)2(cod)", "note": "None up to 923 K in RPBE. Perhaps lower in rev-vdW-DF2, r²SCAN+rVV10 and optB88-vdW. As the precursor lands, a ligand already lets go of much of its hold on the metal, so its binding includes that, and its first barriers aren't those of the whole molecule. Whether a search finds such a form is partly chance, and can make similar precursors' binding differ by over 2 eV. The precursor's carbon has no sink in the model's main runs, so any that stays shuts the face, and limits the growth by assumption. A lack of deposition by the precursor alone, or a window's upper end, is therefore no sign that it's stable. In the other limit, if its carbon can also become graphite with no barrier, which may be too easy, the precursor alone first goes on depositing at 450 °C in rev-vdW-DF2. Only bare C atoms and chains become graphite, so any other fragments can jam the face, and delay that by over 100 K.", "rev-vdW-DF2": 323.0, "r²SCAN+rVV10": 323.0, "optB88-vdW": 323.0}, {"member": "Pt(CH3)3Cp", "note": "None up to 923 K in RPBE. Perhaps lower in rev-vdW-DF2, r²SCAN+rVV10 and optB88-vdW. As the precursor lands, a ligand already lets go of much of its hold on the metal, so its binding includes that, and its first barriers aren't those of the whole molecule. Whether a search finds such a form is partly chance, and can make similar precursors' binding differ by over 2 eV. The precursor's carbon has no sink in the model's main runs, so any that stays shuts the face, and limits the growth by assumption. A lack of deposition by the precursor alone, or a window's upper end, is therefore no sign that it's stable. In the other limit, if its carbon can also become graphite with no barrier, which may be too easy, the precursor alone first goes on depositing at 425 °C in rev-vdW-DF2. Only bare C atoms and chains become graphite, so any other fragments can jam the face, and delay that by over 100 K.", "rev-vdW-DF2": 323.0, "r²SCAN+rVV10": 323.0, "optB88-vdW": 323.0}, {"member": "Pt(MeCp)(CH3)3", "note": "None up to 923 K in RPBE. Perhaps lower in rev-vdW-DF2, r²SCAN+rVV10 and optB88-vdW. The precursor's carbon has no sink in the model's main runs, so any that stays shuts the face, and limits the growth by assumption. A lack of deposition by the precursor alone, or a window's upper end, is therefore no sign that it's stable. In the other limit, if its carbon can also become graphite with no barrier, which may be too easy, the precursor alone first goes on depositing at 425 °C in rev-vdW-DF2. Only bare C atoms and chains become graphite, so any other fragments can jam the face, and delay that by over 100 K.", "rev-vdW-DF2": 323.0, "r²SCAN+rVV10": 323.0, "optB88-vdW": 323.0}, {"member": "Pt(acac)2", "note": "None up to 923 K in RPBE. Perhaps lower in rev-vdW-DF2, r²SCAN+rVV10 and optB88-vdW. The precursor's carbon has no sink in the model's main runs, so any that stays shuts the face, and limits the growth by assumption. A lack of deposition by the precursor alone, or a window's upper end, is therefore no sign that it's stable. Only bare C atoms and chains become graphite, so any other fragments can jam the face, and delay that by over 100 K. Near or below the simulated amounts of O*, DFT's layers rebuild the face or react, so their saturation is unsure, and a real face may go on reacting.", "rev-vdW-DF2": 323.0, "r²SCAN+rVV10": 323.0, "optB88-vdW": 323.0}], "agreement": {"margin": 25.0, "all methods but RPBE": {"on_each_member's_sign": {"agree": 6, "disagree": 0}, "on_each_pair's_order": {"agree": 0, "disagree": 0, "too_close_to_tell": 15}}, "all methods": {"on_each_member's_sign": {"agree": 6, "disagree": 0}, "on_each_pair's_order": {"agree": 0, "disagree": 0, "too_close_to_tell": 15}}, "r²SCAN+rVV10 against rev-vdW-DF2": {"on_each_member's_sign": {"agree": 6, "disagree": 0}, "on_each_pair's_order": {"agree": 0, "disagree": 0, "too_close_to_tell": 15}, "mean_difference": 0.0, "mean_absolute_difference_as_percent_of_the_mean_size": 0.0, "mean_absolute_difference_in_changes_between_members_as_percent_of_their_mean_size": null}, "optB88-vdW against rev-vdW-DF2": {"on_each_member's_sign": {"agree": 6, "disagree": 0}, "on_each_pair's_order": {"agree": 0, "disagree": 0, "too_close_to_tell": 15}, "mean_difference": 0.0, "mean_absolute_difference_as_percent_of_the_mean_size": 0.0, "mean_absolute_difference_in_changes_between_members_as_percent_of_their_mean_size": null}, "RPBE against rev-vdW-DF2": {"on_each_member's_sign": {"agree": 2, "disagree": 0}, "on_each_pair's_order": {"agree": 0, "disagree": 0, "too_close_to_tell": 1}, "mean_difference": 12.5, "mean_absolute_difference_as_percent_of_the_mean_size": 3.9, "mean_absolute_difference_in_changes_between_members_as_percent_of_their_mean_size": null}}}, {"quantity": "the lowest temperature at which the precursor by itself goes on depositing if its carbon can also become graphite with no barrier, in K", "methods_and_checks": ["Our own mean-field simulations of thermal ALD on one face of the film, every 25 °C from 50 to 650 °C, with rate constants from plane-wave DFT: rev-vdW-DF2's structures and vibrations, and each functional's single points. Doses are 10 Pa of the precursor for 2 s and 100 Pa of each co-reactant for 10 s. optB88-vdW is close kin to rev-vdW-DF2, and RPBE has no dispersion, which can give a molecule a false barrier to landing. The model has only the film's own surface and buries free carbon only where a quantity says so, so it can miss the decomposition that ends a real window. It assumes that by-products never return, so that an uphill cycle can run, that a dose of Si or B limits itself, and that just one layer of a compound film can react in a cycle, and mixes freely. It also assumes that H and a co-reactant's own species don't crowd the precursor's, though in DFT's layers they do. Many windows rest on that, so a note gives rev-vdW-DF2's value with shared crowding where it differs. Each cycle has its own list of steps, whose choice can change a carbon-bearing precursor's growth hundreds of times, and decide whether there is any. A full layer can jam, since a step's products need their whole size in it, which can give a false lack of growth. Growth can be very sensitive to those sizes: making one residue 7% smaller cut one cycle's a hundredfold, and giving fragments that differ only in H their own sizes, in place of one, moved some onsets by over 200 K, in several functionals alike. Growth counts as the film's where it's near its composition, the precursor doesn't go on depositing with its residues, and no one foreign solid stays favoured, with over one atom a nm² of its foreign elements on the face, through all the doses (in unlimited growth, the precursor's) of the last cycle, or of most of the last ones where they swing. One usually is after some dose, so a real film may be impure. Growth doesn't count as self-limited where a longer dose of the precursor, or of a co-reactant with Al or Zn, was found to raise the deposit steeply, to several layers. All four functionals put every checked deposition from a halide, a carbonyl or RuO4 too far uphill, by about half of its enthalpy's mean size, so a lack of growth, or etching, may be false even where they agree. This model missed our pass mark against published processes (70% of each outcome right, and temperatures within 50 K, better than guessing their median and 75% in order). So did an earlier version, whose cases guided its changes. It ran at its own doses, on flat faces, and is fitted to no case, but wasn't built blind to any. Growth counted, self-limited or not, at any temperature that the paper tried, unless one foreign solid stayed favoured. The figures are rev-vdW-DF2's. Its new cases are too few for a pass. Of 6 processes that grew the metal, it grew it in 3, but all of those are just old cases with one more dose. In 6 that grew an oxide or a nitride, it grew no metal, but nothing else either. For 7 precursors, its temperatures of decomposition were a mean 219 K from the published ones (42% of the absolute temperature; +162 K with its sign), or 120 K (23%; +40 K) if their carbon can become graphite, against 85 K for guessing their median. Many of the published ones are only upper bounds, and one is disputed. On the old cases, which are no test of the changes, it grew the metal in 19 of the 24 that did (RPBE in 4, and rev-vdW-DF2 in 2 if every adsorbate crowds every other), and wrongly in 3 of the 11 that didn't. It was off by 78 K (16%; +58 K) in 18 lowest reported temperatures of growth, against 47 K for guessing, and by 267 K (50%; +255 K) in 8 of decomposition, or 126 K (24%; +37 K) with graphite, against 86 K. Temperatures outside 50 to 650 °C count as those ends, and without graphite 9 of the 15 precursors didn't decompose below 650 °C. Most of the processes that grew the metal burn the ligands of Ru, Rh or Ir, and none confirms the model's growth from a chloride, or of a silicide or an aluminide. The model also missed our pass mark on published processes for Co, Cu, Ni, Pt, W and four nitrides, with no silicide or aluminide among them. They were listed beforehand, but the model was then changed after runs on closely related cycles, and a few weren't calculated. In rev-vdW-DF2 it grew the metal in 13 of 15 that did (7 if every adsorbate crowds every other, and 4 in RPBE), though two of those were only a Cu precursor's own decomposition. The count stayed at 13 until more of nitrogen's steps were added, which made it 14, but that came after these results had been seen, so the gain is no test. It grew the metal in just 2 of 12 more that had been set aside as poorer tests. It grew a conducting nitride in 2 of 10 that did, and only from 450 °C. Of 28 that gave an oxide, another nitride or nothing, it wrongly grew the conductor in 11 (4 with that crowding), and nothing in 14. With O₂ or O₃ as the only co-reactant, all 12 processes of Co, Cu, Ni and W really gave oxides, but it gave the metal in 7. It was off by a mean 122 K (23% of the absolute temperature; +89 K with its sign) in 11 lowest reported temperatures of growth, most of all on the nitrides, against 79 K for guessing their median. In 11 temperatures of decomposition, many only bounds and none on Cu or Ni, it was off by 264 K (51%; +264 K), or 135 K (26%; +84 K) with graphite, against 66 K. Those figures count as 650 °C the 2 that didn't grow below that, and the 7 that didn't decompose (1 with graphite)."], "members": [{"member": "Pt(CH2CHCH2)2", "note": "Perhaps lower in rev-vdW-DF2, r²SCAN+rVV10 and optB88-vdW. As the precursor lands, a ligand already lets go of much of its hold on the metal, so its binding includes that, and its first barriers aren't those of the whole molecule. Whether a search finds such a form is partly chance, and can make similar precursors' binding differ by over 2 eV. The precursor's carbon has no sink in the model's main runs, so any that stays shuts the face, and limits the growth by assumption. A lack of deposition by the precursor alone, or a window's upper end, is therefore no sign that it's stable. In the other limit, if its carbon can also become graphite with no barrier, which may be too easy, the precursor alone first goes on depositing at 50 °C in rev-vdW-DF2. Only bare C atoms and chains become graphite, so any other fragments can jam the face, and delay that by over 100 K.", "rev-vdW-DF2": 323.0, "r²SCAN+rVV10": 323.0, "optB88-vdW": 323.0, "RPBE": 473.0}, {"member": "Pt(CH3)2(CO)2", "note": "With shared crowding, 473 K. The precursor's carbon has no sink in the model's main runs, so any that stays shuts the face, and limits the growth by assumption. A lack of deposition by the precursor alone, or a window's upper end, is therefore no sign that it's stable. In the other limit, if its carbon can also become graphite with no barrier, which may be too easy, the precursor alone first goes on depositing at 125 °C in rev-vdW-DF2. Only bare C atoms and chains become graphite, so any other fragments can jam the face, and delay that by over 100 K.", "rev-vdW-DF2": 398.0, "r²SCAN+rVV10": 398.0, "optB88-vdW": 398.0, "RPBE": 398.0}, {"member": "Pt(CH3)2(cod)", "note": "No temperature can be given in RPBE. With shared crowding, 673 K. As the precursor lands, a ligand already lets go of much of its hold on the metal, so its binding includes that, and its first barriers aren't those of the whole molecule. Whether a search finds such a form is partly chance, and can make similar precursors' binding differ by over 2 eV. The precursor's carbon has no sink in the model's main runs, so any that stays shuts the face, and limits the growth by assumption. A lack of deposition by the precursor alone, or a window's upper end, is therefore no sign that it's stable. In the other limit, if its carbon can also become graphite with no barrier, which may be too easy, the precursor alone first goes on depositing at 450 °C in rev-vdW-DF2. Only bare C atoms and chains become graphite, so any other fragments can jam the face, and delay that by over 100 K.", "rev-vdW-DF2": 723.0, "r²SCAN+rVV10": 773.0, "optB88-vdW": 673.0}, {"member": "Pt(CH3)3Cp", "note": "No temperature can be given in RPBE. With shared crowding, 723 K. As the precursor lands, a ligand already lets go of much of its hold on the metal, so its binding includes that, and its first barriers aren't those of the whole molecule. Whether a search finds such a form is partly chance, and can make similar precursors' binding differ by over 2 eV. The precursor's carbon has no sink in the model's main runs, so any that stays shuts the face, and limits the growth by assumption. A lack of deposition by the precursor alone, or a window's upper end, is therefore no sign that it's stable. In the other limit, if its carbon can also become graphite with no barrier, which may be too easy, the precursor alone first goes on depositing at 425 °C in rev-vdW-DF2. Only bare C atoms and chains become graphite, so any other fragments can jam the face, and delay that by over 100 K.", "rev-vdW-DF2": 698.0, "r²SCAN+rVV10": 773.0, "optB88-vdW": 698.0}, {"member": "Pt(MeCp)(CH3)3", "note": "No temperature can be given in RPBE. With shared crowding, 673 K. The precursor's carbon has no sink in the model's main runs, so any that stays shuts the face, and limits the growth by assumption. A lack of deposition by the precursor alone, or a window's upper end, is therefore no sign that it's stable. In the other limit, if its carbon can also become graphite with no barrier, which may be too easy, the precursor alone first goes on depositing at 425 °C in rev-vdW-DF2. Only bare C atoms and chains become graphite, so any other fragments can jam the face, and delay that by over 100 K.", "rev-vdW-DF2": 698.0, "r²SCAN+rVV10": 748.0, "optB88-vdW": 498.0}, {"member": "Pt(acac)2", "note": "No temperature can be given in RPBE. With shared crowding, 473 K. The precursor's carbon has no sink in the model's main runs, so any that stays shuts the face, and limits the growth by assumption. A lack of deposition by the precursor alone, or a window's upper end, is therefore no sign that it's stable. Only bare C atoms and chains become graphite, so any other fragments can jam the face, and delay that by over 100 K. Near or below the simulated amounts of O*, DFT's layers rebuild the face or react, so their saturation is unsure, and a real face may go on reacting.", "rev-vdW-DF2": 448.0, "r²SCAN+rVV10": 423.0, "optB88-vdW": 473.0}], "agreement": {"margin": 25.0, "all methods but RPBE": {"on_each_member's_sign": {"agree": 6, "disagree": 0}, "on_each_pair's_order": {"agree": 10, "disagree": 0, "too_close_to_tell": 5}}, "all methods": {"on_each_member's_sign": {"agree": 6, "disagree": 0}, "on_each_pair's_order": {"agree": 9, "disagree": 1, "too_close_to_tell": 5}}, "r²SCAN+rVV10 against rev-vdW-DF2": {"on_each_member's_sign": {"agree": 6, "disagree": 0}, "on_each_pair's_order": {"agree": 11, "disagree": 0, "too_close_to_tell": 4}, "mean_difference": 25.0, "mean_absolute_difference_as_percent_of_the_mean_size": 6.1, "mean_absolute_difference_in_changes_between_members_as_percent_of_their_mean_size": 22.2}, "optB88-vdW against rev-vdW-DF2": {"on_each_member's_sign": {"agree": 6, "disagree": 0}, "on_each_pair's_order": {"agree": 11, "disagree": 0, "too_close_to_tell": 4}, "mean_difference": -37.5, "mean_absolute_difference_as_percent_of_the_mean_size": 8.4, "mean_absolute_difference_in_changes_between_members_as_percent_of_their_mean_size": 40.5}, "RPBE against rev-vdW-DF2": {"on_each_member's_sign": {"agree": 2, "disagree": 0}, "on_each_pair's_order": {"agree": 0, "disagree": 1}, "mean_absolute_difference_as_percent_of_the_mean_size": 20.8, "mean_absolute_difference_in_changes_between_members_as_percent_of_their_mean_size": 200.0}}}, {"quantity": "the width of the film's window of self-limited growth up to 400 °C, in K (25 for each temperature in it)", "methods_and_checks": ["Our own mean-field simulations of thermal ALD on one face of the film, every 25 °C from 50 to 650 °C, with rate constants from plane-wave DFT: rev-vdW-DF2's structures and vibrations, and each functional's single points. Doses are 10 Pa of the precursor for 2 s and 100 Pa of each co-reactant for 10 s. optB88-vdW is close kin to rev-vdW-DF2, and RPBE has no dispersion, which can give a molecule a false barrier to landing. The model has only the film's own surface and buries free carbon only where a quantity says so, so it can miss the decomposition that ends a real window. It assumes that by-products never return, so that an uphill cycle can run, that a dose of Si or B limits itself, and that just one layer of a compound film can react in a cycle, and mixes freely. It also assumes that H and a co-reactant's own species don't crowd the precursor's, though in DFT's layers they do. Many windows rest on that, so a note gives rev-vdW-DF2's value with shared crowding where it differs. Each cycle has its own list of steps, whose choice can change a carbon-bearing precursor's growth hundreds of times, and decide whether there is any. A full layer can jam, since a step's products need their whole size in it, which can give a false lack of growth. Growth can be very sensitive to those sizes: making one residue 7% smaller cut one cycle's a hundredfold, and giving fragments that differ only in H their own sizes, in place of one, moved some onsets by over 200 K, in several functionals alike. Growth counts as the film's where it's near its composition, the precursor doesn't go on depositing with its residues, and no one foreign solid stays favoured, with over one atom a nm² of its foreign elements on the face, through all the doses (in unlimited growth, the precursor's) of the last cycle, or of most of the last ones where they swing. One usually is after some dose, so a real film may be impure. Growth doesn't count as self-limited where a longer dose of the precursor, or of a co-reactant with Al or Zn, was found to raise the deposit steeply, to several layers. All four functionals put every checked deposition from a halide, a carbonyl or RuO4 too far uphill, by about half of its enthalpy's mean size, so a lack of growth, or etching, may be false even where they agree. This model missed our pass mark against published processes (70% of each outcome right, and temperatures within 50 K, better than guessing their median and 75% in order). So did an earlier version, whose cases guided its changes. It ran at its own doses, on flat faces, and is fitted to no case, but wasn't built blind to any. Growth counted, self-limited or not, at any temperature that the paper tried, unless one foreign solid stayed favoured. The figures are rev-vdW-DF2's. Its new cases are too few for a pass. Of 6 processes that grew the metal, it grew it in 3, but all of those are just old cases with one more dose. In 6 that grew an oxide or a nitride, it grew no metal, but nothing else either. For 7 precursors, its temperatures of decomposition were a mean 219 K from the published ones (42% of the absolute temperature; +162 K with its sign), or 120 K (23%; +40 K) if their carbon can become graphite, against 85 K for guessing their median. Many of the published ones are only upper bounds, and one is disputed. On the old cases, which are no test of the changes, it grew the metal in 19 of the 24 that did (RPBE in 4, and rev-vdW-DF2 in 2 if every adsorbate crowds every other), and wrongly in 3 of the 11 that didn't. It was off by 78 K (16%; +58 K) in 18 lowest reported temperatures of growth, against 47 K for guessing, and by 267 K (50%; +255 K) in 8 of decomposition, or 126 K (24%; +37 K) with graphite, against 86 K. Temperatures outside 50 to 650 °C count as those ends, and without graphite 9 of the 15 precursors didn't decompose below 650 °C. Most of the processes that grew the metal burn the ligands of Ru, Rh or Ir, and none confirms the model's growth from a chloride, or of a silicide or an aluminide. The model also missed our pass mark on published processes for Co, Cu, Ni, Pt, W and four nitrides, with no silicide or aluminide among them. They were listed beforehand, but the model was then changed after runs on closely related cycles, and a few weren't calculated. In rev-vdW-DF2 it grew the metal in 13 of 15 that did (7 if every adsorbate crowds every other, and 4 in RPBE), though two of those were only a Cu precursor's own decomposition. The count stayed at 13 until more of nitrogen's steps were added, which made it 14, but that came after these results had been seen, so the gain is no test. It grew the metal in just 2 of 12 more that had been set aside as poorer tests. It grew a conducting nitride in 2 of 10 that did, and only from 450 °C. Of 28 that gave an oxide, another nitride or nothing, it wrongly grew the conductor in 11 (4 with that crowding), and nothing in 14. With O₂ or O₃ as the only co-reactant, all 12 processes of Co, Cu, Ni and W really gave oxides, but it gave the metal in 7. It was off by a mean 122 K (23% of the absolute temperature; +89 K with its sign) in 11 lowest reported temperatures of growth, most of all on the nitrides, against 79 K for guessing their median. In 11 temperatures of decomposition, many only bounds and none on Cu or Ni, it was off by 264 K (51%; +264 K), or 135 K (26%; +84 K) with graphite, against 66 K. Those figures count as 650 °C the 2 that didn't grow below that, and the 7 that didn't decompose (1 with graphite)."], "members": [{"member": "Pt(CH2CHCH2)2", "note": "With shared crowding, 25 K. The precursor's own deposition leaves 50 K of rev-vdW-DF2's window if its carbon can also become graphite with no barrier. At 300 °C rev-vdW-DF2 favours solid C after Pt(CH2CHCH2)2, by 1.39 eV an atom; and Pt3O4 after H2O2, by 0.27 eV an atom. The model keeps such atoms on top, for another dose to remove, so a real film may be less pure, or that solid. As the precursor lands, a ligand already lets go of much of its hold on the metal, so its binding includes that, and its first barriers aren't those of the whole molecule. Whether a search finds such a form is partly chance, and can make similar precursors' binding differ by over 2 eV. The precursor's carbon has no sink in the model's main runs, so any that stays shuts the face, and limits the growth by assumption. A lack of deposition by the precursor alone, or a window's upper end, is therefore no sign that it's stable. In the other limit, if its carbon can also become graphite with no barrier, which may be too easy, the precursor alone first goes on depositing at 50 °C in rev-vdW-DF2. Only bare C atoms and chains become graphite, so any other fragments can jam the face, and delay that by over 100 K. PtO2 leaves as fast as its vapour pressure in the model allows at 425 to 525 °C in rev-vdW-DF2; 625 to 650 °C in r²SCAN+rVV10; 450 to 600 °C in optB88-vdW. That rate is an upper bound, and the pressure can be several powers of ten off, so any etching, onset or end of growth there is unsure. Growth counts as self-limited at 275 to 325 °C in rev-vdW-DF2; 300 to 400 °C in r²SCAN+rVV10; 300 °C in optB88-vdW, though it's unlimited at a lower temperature. Only thresholds tell the two apart, so it may still rise in step with the dose. At 75 °C in rev-vdW-DF2 the cycles don't settle, but swing, and their mean is given. Such swings need the model's uniform layer, and may not be real. Up to 400 °C the film is etched as PtO2 in only some functionals (400 °C in RPBE), so that may be their error. At 400 °C that gas's vapour pressure is about 1e-7 Pa in rev-vdW-DF2, 1e-13 Pa in r²SCAN+rVV10, 1e-8 Pa in optB88-vdW and 1e4 Pa in RPBE. Near or below the simulated amounts of O*, DFT's layers rebuild the face or react, so their saturation is unsure, and a real face may go on reacting.", "r²SCAN+rVV10": 125.0, "optB88-vdW": 25.0, "RPBE": 0.0}, {"member": "Pt(CH3)2(CO)2", "note": "With shared crowding, 0 K. At 150 °C rev-vdW-DF2 favours solid C after Pt(CH3)2(CO)2, by 1.47 eV an atom; and PtO2 after H2O2, by 0.44 eV an atom. The model keeps such atoms on top, for another dose to remove, so a real film may be less pure, or that solid. The precursor's carbon has no sink in the model's main runs, so any that stays shuts the face, and limits the growth by assumption. A lack of deposition by the precursor alone, or a window's upper end, is therefore no sign that it's stable. In the other limit, if its carbon can also become graphite with no barrier, which may be too easy, the precursor alone first goes on depositing at 125 °C in rev-vdW-DF2. Only bare C atoms and chains become graphite, so any other fragments can jam the face, and delay that by over 100 K. PtO2 leaves as fast as its vapour pressure in the model allows at 425 to 525 °C in rev-vdW-DF2; 625 to 650 °C in r²SCAN+rVV10; 450 to 600 °C in optB88-vdW. That rate is an upper bound, and the pressure can be several powers of ten off, so any etching, onset or end of growth there is unsure. Only thresholds tell the two apart, so it may still rise in step with the dose.", "rev-vdW-DF2": 25.0, "r²SCAN+rVV10": 25.0, "optB88-vdW": 0.0, "RPBE": 0.0}, {"member": "Pt(CH3)2(cod)", "note": "At 325 °C rev-vdW-DF2 favours solid C after Pt(CH3)2(cod), by 1.04 eV an atom; and Pt3O4 after H2O2, by 0.24 eV an atom. The model keeps such atoms on top, for another dose to remove, so a real film may be less pure, or that solid. As the precursor lands, a ligand already lets go of much of its hold on the metal, so its binding includes that, and its first barriers aren't those of the whole molecule. Whether a search finds such a form is partly chance, and can make similar precursors' binding differ by over 2 eV. The precursor's carbon has no sink in the model's main runs, so any that stays shuts the face, and limits the growth by assumption. A lack of deposition by the precursor alone, or a window's upper end, is therefore no sign that it's stable. In the other limit, if its carbon can also become graphite with no barrier, which may be too easy, the precursor alone first goes on depositing at 450 °C in rev-vdW-DF2. Only bare C atoms and chains become graphite, so any other fragments can jam the face, and delay that by over 100 K. PtO2 leaves as fast as its vapour pressure in the model allows at 425 to 525 °C in rev-vdW-DF2; 625 to 650 °C in r²SCAN+rVV10; 450 to 600 °C in optB88-vdW. That rate is an upper bound, and the pressure can be several powers of ten off, so any etching, onset or end of growth there is unsure. At 125 °C in r²SCAN+rVV10 the cycles don't settle, but swing, and their mean is given. Such swings need the model's uniform layer, and may not be real. Up to 400 °C the film is etched as PtO2 in only some functionals (225 to 400 °C in RPBE), so that may be their error. At 225 °C that gas's vapour pressure is about 1e-15 Pa in rev-vdW-DF2, 1e-23 Pa in r²SCAN+rVV10, 1e-16 Pa in optB88-vdW and 1e0 Pa in RPBE. Near or below the simulated amounts of O*, DFT's layers rebuild the face or react, so their saturation is unsure, and a real face may go on reacting.", "rev-vdW-DF2": 200.0, "r²SCAN+rVV10": 200.0, "RPBE": 0.0}, {"member": "Pt(CH3)3Cp", "note": "At 275 °C rev-vdW-DF2 favours solid C after Pt(CH3)3Cp, by 0.96 eV an atom; and PtO2 after H2O2, by 0.31 eV an atom. The model keeps such atoms on top, for another dose to remove, so a real film may be less pure, or that solid. As the precursor lands, a ligand already lets go of much of its hold on the metal, so its binding includes that, and its first barriers aren't those of the whole molecule. Whether a search finds such a form is partly chance, and can make similar precursors' binding differ by over 2 eV. The precursor's carbon has no sink in the model's main runs, so any that stays shuts the face, and limits the growth by assumption. A lack of deposition by the precursor alone, or a window's upper end, is therefore no sign that it's stable. In the other limit, if its carbon can also become graphite with no barrier, which may be too easy, the precursor alone first goes on depositing at 425 °C in rev-vdW-DF2. Only bare C atoms and chains become graphite, so any other fragments can jam the face, and delay that by over 100 K. PtO2 leaves as fast as its vapour pressure in the model allows at 425 to 525 °C in rev-vdW-DF2; 625 to 650 °C in r²SCAN+rVV10; 450 to 600 °C in optB88-vdW. That rate is an upper bound, and the pressure can be several powers of ten off, so any etching, onset or end of growth there is unsure. Up to 400 °C the film is etched as PtO2 in only some functionals (225 to 400 °C in RPBE), so that may be their error. At 225 °C that gas's vapour pressure is about 1e-15 Pa in rev-vdW-DF2, 1e-23 Pa in r²SCAN+rVV10, 1e-16 Pa in optB88-vdW and 1e0 Pa in RPBE. Near or below the simulated amounts of O*, DFT's layers rebuild the face or react, so their saturation is unsure, and a real face may go on reacting.", "rev-vdW-DF2": 275.0, "r²SCAN+rVV10": 200.0, "optB88-vdW": 275.0, "RPBE": 0.0}, {"member": "Pt(MeCp)(CH3)3", "note": "With shared crowding, 150 K. At 300 °C rev-vdW-DF2 favours solid C after Pt(MeCp)(CH3)3, by 0.99 eV an atom; and Pt3O4 after H2O2, by 0.27 eV an atom. The model keeps such atoms on top, for another dose to remove, so a real film may be less pure, or that solid. The precursor's carbon has no sink in the model's main runs, so any that stays shuts the face, and limits the growth by assumption. A lack of deposition by the precursor alone, or a window's upper end, is therefore no sign that it's stable. In the other limit, if its carbon can also become graphite with no barrier, which may be too easy, the precursor alone first goes on depositing at 425 °C in rev-vdW-DF2. Only bare C atoms and chains become graphite, so any other fragments can jam the face, and delay that by over 100 K. PtO2 leaves as fast as its vapour pressure in the model allows at 425 to 525 °C in rev-vdW-DF2; 625 to 650 °C in r²SCAN+rVV10; 450 to 600 °C in optB88-vdW. That rate is an upper bound, and the pressure can be several powers of ten off, so any etching, onset or end of growth there is unsure. Up to 400 °C the film is etched as PtO2 in only some functionals (225 to 400 °C in RPBE), so that may be their error. At 225 °C that gas's vapour pressure is about 1e-15 Pa in rev-vdW-DF2, 1e-23 Pa in r²SCAN+rVV10, 1e-16 Pa in optB88-vdW and 1e0 Pa in RPBE. Near or below the simulated amounts of O*, DFT's layers rebuild the face or react, so their saturation is unsure, and a real face may go on reacting.", "rev-vdW-DF2": 250.0, "r²SCAN+rVV10": 200.0, "optB88-vdW": 250.0, "RPBE": 0.0}, {"member": "Pt(PF3)4", "note": "With shared crowding, 0 K. At 75 °C rev-vdW-DF2 favours solid PtO2 after H2O2, by 0.40 eV an atom. The model keeps such atoms on top, for another dose to remove, so a real film may be less pure, or that solid. PtO2 leaves as fast as its vapour pressure in the model allows at 425 to 525 °C in rev-vdW-DF2; 625 to 650 °C in r²SCAN+rVV10; 450 to 600 °C in optB88-vdW. That rate is an upper bound, and the pressure can be several powers of ten off, so any etching, onset or end of growth there is unsure. Up to 400 °C the film is etched as PtO2 in only some functionals (225 to 400 °C in RPBE), so that may be their error. At 225 °C that gas's vapour pressure is about 1e-15 Pa in rev-vdW-DF2, 1e-23 Pa in r²SCAN+rVV10, 1e-16 Pa in optB88-vdW and 1e0 Pa in RPBE.", "optB88-vdW": 0.0, "RPBE": 0.0}, {"member": "Pt(acac)2", "note": "With shared crowding, 125 K. The precursor's own deposition leaves 0 K of rev-vdW-DF2's window if its carbon can also become graphite with no barrier. At 300 °C rev-vdW-DF2 favours solid C after Pt(acac)2, by 1.09 eV an atom; and Pt3O4 after H2O2, by 0.27 eV an atom. The model keeps such atoms on top, for another dose to remove, so a real film may be less pure, or that solid. The precursor's carbon has no sink in the model's main runs, so any that stays shuts the face, and limits the growth by assumption. A lack of deposition by the precursor alone, or a window's upper end, is therefore no sign that it's stable. Only bare C atoms and chains become graphite, so any other fragments can jam the face, and delay that by over 100 K. PtO2 leaves as fast as its vapour pressure in the model allows at 425 to 525 °C in rev-vdW-DF2; 625 to 650 °C in r²SCAN+rVV10; 450 to 600 °C in optB88-vdW. That rate is an upper bound, and the pressure can be several powers of ten off, so any etching, onset or end of growth there is unsure. At 100 °C in r²SCAN+rVV10 the cycles don't settle, but swing, and their mean is given. Such swings need the model's uniform layer, and may not be real. Up to 400 °C the film is etched as PtO2 in only some functionals (225 to 400 °C in RPBE), so that may be their error. At 225 °C that gas's vapour pressure is about 1e-15 Pa in rev-vdW-DF2, 1e-23 Pa in r²SCAN+rVV10, 1e-16 Pa in optB88-vdW and 1e0 Pa in RPBE. Near or below the simulated amounts of O*, DFT's layers rebuild the face or react, so their saturation is unsure, and a real face may go on reacting.", "rev-vdW-DF2": 225.0, "r²SCAN+rVV10": 275.0, "optB88-vdW": 125.0, "RPBE": 0.0}]}]}